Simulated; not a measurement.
{"formula": "Y6AuBr10", "space_group": "P-1", "property": "plasma frequency and Fermi velocity", "method": {"name": "r²SCAN+rVV10", "program": "The DFT code and BoltzTraP2 26.3.1", "known_error": "In our tests on 28 metals, its plasma frequencies missed the measured ones by 13% in the median and were mostly too high, most of all in the magnets Fe and FeSn, at 1.7 and 2.6 times the measured."}, "notes": ["BoltzTraP2 interpolated the bands from 586 irreducible k-points. The sums over the Fermi surface are at 300 K, without spin–orbit coupling. The plasma frequency is Drude's, unscreened. All electrons are taken to have one mean free path λ, which isn't calculated. Correlations that make electrons heavier are left out."], "values": {"plasma_frequency_eV": 1.59, "rms_fermi_velocity_1e5_m_per_s": 3.06, "resistivity_times_mean_free_path_1e-16_ohm_m2": 61.3, "lowest_plasma_frequency_eV": 1.19, "highest_plasma_frequency_eV": 1.89, "resistivity_times_mean_free_path_along_best_axis_1e-16_ohm_m2": 45.6, "resistivity_times_mean_free_path_along_worst_axis_1e-16_ohm_m2": 101}, "structure": {"cell": {"a": 7.103, "b": 9.06, "c": 9.068, "alpha": 108.52, "beta": 97.13, "gamma": 105.73}, "sites": [["Y", "2i", 0.0242, 0.6859, 0.8995], ["Y", "2i", 0.1263, 0.0412, 0.7368], ["Y", "2i", 0.3889, 0.1449, 0.1849], ["Au", "1a", 0, 0, 0], ["Br", "2i", 0.0916, 0.3686, 0.8194], ["Br", "2i", 0.1895, 0.7238, 0.6292], ["Br", "2i", 0.275, 0.0872, 0.4626], ["Br", "2i", 0.3762, 0.4679, 0.2771], ["Br", "2i", 0.4477, 0.8149, 0.0911]], "relaxed_in": "r²SCAN+rVV10", "starting_structure": "a guess, made by putting other elements into another crystal's structure, and relaxing or resizing it with learned potentials"}, "ground_state": {"method": "r²SCAN+rVV10", "program": "dft", "energy_above_hull_meV_per_atom": 28, "magnetic_order": "none"}, "notes_on_the_results": {"notes": ["The plasma frequency is 1.89 eV at 21° from a, 1.63 at 9° from [01−1] and 1.19 at 11° from [111], with a root mean square of 1.59. On their own k-mesh, these sums have 0.32 states per eV and atom at the Fermi level.", "The resistivity times λ is 45.6 × 10⁻¹⁶ Ω m² at 20° from a, 58.7 at 8° from [01−1] and 101 at 12° from [111], with a harmonic mean of 61.3.", "The remaining notes are on the crystal's structure and ground state.", "The ground state's Fermi level lies about 0.4 eV above a gap of about 0.4 eV, with 1 electron between them for every 17 atoms."]}, "run_times": {"this_property": ["r²SCAN+rVV10 single point with band energies, 5 runs (17 atoms, 96 k-points): from 37 s (bands at 88 k-points) to 73 s (bands at 586 k-points) on 16 vCPUs (Intel Xeon), summing to 4.7 min.", "BoltzTraP2, band interpolation and Boltzmann transport, 3 runs (17 atoms, 4 bands): from 2 s (88 irreducible k-points) to 4 s (586 irreducible k-points) on 4 vCPUs (AMD EPYC), summing to 8 s.", "Together these used 76 vCPU-minutes."]}}